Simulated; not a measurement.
{"subject": "a clean grain boundary", "material": "Al3Sc (L12)", "boundary": "Σ35 (513)[11-2] symmetric tilt boundary", "method": "Plane-wave PAW DFT in our DFT code, at 0 K, without vibrations or spin–orbit coupling. The cell is a periodic bicrystal of 144 atoms, with two equivalent boundaries about 13 Å apart. r²SCAN relaxed its atoms (to 0.01 eV/Å, from a shaken start in place of the program's test for saddles) and its third vector, with the other two held at r²SCAN's bulk lattice. The boundary's energy is the bicrystal's excess over the perfect crystal, on the same k-points in the plane. The work of separation is the energy to part one boundary into two faces in the same repeat, so it has no plastic work and no larger reconstruction. The faces are as the cut leaves them, and may keep part of the boundary. r²SCAN relaxed the faces on a coarser mesh, and their energy is on the bicrystal's. The values in PBEsol and RPBE are single points on r²SCAN's structures, scaled evenly to each method's own bulk volume. The bicrystal's mesh has 38 k-points, a Gaussian smearing of 0.15 eV is extrapolated to none, and the smooth cutoff's middle is 450 eV in r²SCAN, 450 eV in PBEsol and 450 eV in RPBE. The search for lower electronic states was on for these energies.", "search": "Potentials only proposed the structures. 982 trials, many with annealing, varied the grains' slide and the boundary's number of atoms, in one coincidence cell alone, at the crystal's own composition. Most ran on the learned potential NEP89, and the learned potential PET-MAD ranked the best. The first two searches, which were independent, ended on the same energy. r²SCAN relaxed 3 candidates, and this is the lowest that ended soundly, or the simplest within 0.003 J/m² plus 0.7% of it. The cut is the weakest that the potential found among 107 flat and wavy ones, with the two weakest compared in r²SCAN.", "lab_check": "Our energies of conducting compounds' boundaries have no lab check, as we found no usable measurement.", "our_tests": "These are of samples from all our crystals. Of 62 boundaries searched again, about three times as long and from other seeds, 4 fell by 3 to 5% in energy and no other by over 1%. In 30, grains 1.7 times as thick changed the energy by 1.3% on average (at most 6.5%), and the excess volume by 0.03 Å (10% of its mean). Relaxing 13 again, with no symmetry and the program's own tolerances and test for saddles, left 12 within 0.5%, while one grain of the other transformed. On six, VASP's r²SCAN was within 3% of our DFT code's in the work of separation, and in the energy within 4%, or 0.003 J/m² for a twin of 0.02.", "doubts": ["Its work of separation is an upper bound, as a larger repeat or a further search may find a weaker cut."], "geometry": {"relation": "The upper grain is the lower one turned by 180° about the boundary's normal.", "disorientation_deg": 34.0, "lower_grain's_directions": {"x": "[11-2]", "y": "[-5 13 4]"}, "r²SCAN_lattice_constants_A": [4.087, 4.087, 4.087], "in_series": ["symmetric tilt about [11-2], at 122.9° (the tilt angle, which is 0° on (1-10))"]}, "boundary_energy_J_m2": {"r²SCAN": 1.057, "PBEsol": 1.006, "RPBE": 0.875}, "work_of_separation_J_m2": {"r²SCAN": 2.25, "PBEsol": 2.44, "RPBE": 1.91}, "agreement": "The methods agree on the sign of the boundary's energy, and span 17% of r²SCAN's value. The methods agree on the sign of the work of separation, and span 24% of r²SCAN's value.", "r²SCAN_form": {"about": "A bond joins unlike atoms within 3.61 Å, so any between like atoms go uncounted. An atom is disturbed if its nearest shells, of twelve or more atoms, lie, as a root mean square, over a tenth of the shortest bond from their places in either grain. A hole's radius is the distance from its middle to the nearest nucleus. Counts are for one boundary.", "excess_volume_A3_per_A2": 0.42, "repeat_in_coincidence_cells": 1, "repeat's_area_A2": 98.8, "the_boundary's_plane_is": "a mirror", "disturbed_atoms_per_nm2": 24.3, "net_bonds_missing_per_nm2": 6.1, "bonds_cut_in_separation_per_nm2": 21.3, "shortest_distances_A": {"bicrystal": {"Al–Al": 2.59, "Al–Sc": 2.73, "Sc–Sc": 2.87}, "bulk": {"Al–Al": 2.89, "Al–Sc": 2.89, "Sc–Sc": 4.09}}, "roomiest_hole's_radius_A": {"bicrystal": 2.3, "bulk": 2.04}}, "r²SCAN_sites": {"about": "The 12 most disturbed of the boundary's unlike sites, and then the bulk's.", "columns": ["element", "height_over_the_boundary_A", "in_each_repeat", "bonds", "shortest_bond_A", "mean_bond_A", "voronoi_volume_A3"], "rows": [["Al", 0.0, 1, 4, 2.86, 2.86, 17.7], ["Al", 0.0, 1, 3, 2.94, 2.94, 17.3], ["Al", 0.0, 1, 5, 2.94, 3.08, 20.7], ["Al", 0.0, 1, 4, 3.11, 3.22, 20.3], ["Sc", 0.0, 1, 10, 2.77, 2.85, 18.0], ["Al", 0.0, 1, 3, 2.78, 2.85, 17.0], ["Al", 0.0, 1, 5, 2.94, 3.14, 20.8], ["Sc", 0.0, 1, 14, 2.94, 3.12, 20.6], ["Sc", 1.43, 2, 10, 2.73, 2.88, 17.7], ["Al", 1.3, 2, 3, 2.86, 2.95, 17.2], ["Al", 1.33, 2, 4, 2.84, 2.9, 17.3], ["Al", 1.31, 2, 3, 2.88, 2.88, 17.4], ["Sc", "bulk", null, 12, 2.89, 2.89, 17.1], ["Al", "bulk", null, 4, 2.89, 2.89, 17.1]]}, "r²SCAN_other_forms": [{"repeat_in_coincidence_cells": 1, "boundary_energy_J_m2": 1.062, "excess_volume_A3_per_A2": 0.34}, {"repeat_in_coincidence_cells": 1, "boundary_energy_J_m2": 1.109, "excess_volume_A3_per_A2": 0.42}], "r²SCAN_structure": {"about": "The relaxed bicrystal, in Cartesian Å. One boundary lies at z = 12.86, and the other at about 0.", "cell": [[10.01, 0.0, 0.0], [-1.668, 9.87, 0.0], [0.0, 0.0, 25.712]], "atoms": ["Al -0.80 8.26 0.00", "Al -0.12 3.20 0.00", "Al 4.98 3.19 0.00", "Al 6.78 9.61 0.00", "Al 7.38 4.58 0.00", "Al 1.51 9.61 0.00", "Sc 4.17 8.26 0.00", "Sc 2.43 4.66 0.00", "Al 6.69 7.07 1.30", "Al 2.39 2.09 1.31", "Al 1.73 7.08 1.33", "Sc 7.45 2.11 1.43", "Al 4.25 5.80 1.83", "Al 4.96 0.79 1.83", "Sc -0.76 5.75 1.84", "Al 0.02 0.82 1.89", "Al 5.76 9.40 2.58", "Al 1.68 4.52 2.66", "Al 6.72 4.54 2.67", "Sc 0.79 9.42 2.68", "Sc 4.20 3.25 3.23", "Al 8.33 8.18 3.25", "Al 3.35 8.17 3.26", "Al 9.23 3.23 3.29", "Al 0.80 6.91 4.01", "Sc 5.85 6.91 4.02", "Al 6.65 1.98 4.05", "Al 1.69 1.97 4.05", "Al 3.34 5.65 4.65", "Al 4.19 0.70 4.67", "Sc 9.16 0.70 4.67", "Al 8.35 5.64 4.68", "Sc 0.84 4.37 5.39", "Al 5.00 9.29 5.40", "Al 5.82 4.38 5.40", "Al 0.00 9.31 5.41", "Al 7.52 8.03 6.06", "Al 8.34 3.11 6.06", "Al 3.35 3.10 6.07", "Sc 2.50 8.04 6.09", "Sc 5.84 1.83 6.77", "Al 4.99 6.77 6.79", "Al 0.00 6.76 6.79", "Al 0.82 1.84 6.80", "Al 8.34 0.56 7.44", "Al 2.53 5.49 7.45", "Al 3.34 0.58 7.46", "Sc 7.50 5.50 7.47", "Al -0.01 4.23 8.18", "Sc -0.82 9.17 8.18", "Al 4.15 9.17 8.19", "Al 5.00 4.22 8.20", "Al 6.66 7.90 8.81", "Al 1.69 7.89 8.81", "Sc 2.50 2.96 8.84", "Al 7.54 2.96 8.84", "Al -0.89 6.64 9.57", "Al 4.99 1.70 9.59", "Al 0.01 1.69 9.61", "Sc 4.14 6.62 9.62", "Sc 7.55 0.45 10.17", "Al 1.62 5.33 10.19", "Al 6.66 5.35 10.20", "Al 2.58 0.47 10.28", "Al 8.32 9.05 10.97", "Sc 9.10 4.12 11.02", "Al 3.38 9.08 11.03", "Al 4.09 4.07 11.02", "Sc 0.89 7.76 11.42", "Al 6.61 2.79 11.53", "Al 5.95 7.78 11.54", "Al 1.65 2.80 11.56", "Al 9.14 1.61 12.86", "Al 8.46 6.67 12.86", "Al 3.36 6.68 12.86", "Al 1.56 0.26 12.86", "Al 0.96 5.29 12.86", "Al 6.84 0.26 12.86", "Sc 4.17 1.61 12.86", "Sc 5.91 5.21 12.86", "Al 1.65 2.80 14.15", "Al 5.95 7.78 14.17", "Al 6.61 2.79 14.18", "Sc 0.89 7.76 14.29", "Al 4.09 4.07 14.69", "Al 3.38 9.08 14.69", "Sc 9.10 4.12 14.69", "Al 8.32 9.05 14.74", "Al 2.58 0.47 15.44", "Al 6.66 5.35 15.52", "Al 1.62 5.33 15.52", "Sc 7.55 0.45 15.54", "Sc 4.14 6.62 16.09", "Al 0.01 1.69 16.11", "Al 4.99 1.70 16.12", "Al -0.89 6.64 16.15", "Al 7.54 2.96 16.87", "Sc 2.50 2.96 16.88", "Al 1.69 7.89 16.90", "Al 6.66 7.90 16.90", "Al 5.00 4.22 17.51", "Al 4.15 9.17 17.53", "Sc -0.82 9.17 17.53", "Al -0.01 4.23 17.54", "Sc 7.50 5.50 18.24", "Al 3.34 0.58 18.25", "Al 2.53 5.49 18.26", "Al 8.34 0.56 18.27", "Al 0.82 1.84 18.91", "Al 0.00 6.76 18.92", "Al 4.99 6.77 18.93", "Sc 5.84 1.83 18.95", "Sc 2.50 8.04 19.62", "Al 3.35 3.10 19.64", "Al 8.34 3.11 19.65", "Al 7.52 8.03 19.65", "Al 0.00 9.31 20.30", "Al 5.82 4.38 20.31", "Al 5.00 9.29 20.32", "Sc 0.84 4.37 20.32", "Al 8.35 5.64 21.03", "Sc 9.16 0.70 21.04", "Al 4.19 0.70 21.04", "Al 3.34 5.65 21.06", "Al 1.69 1.97 21.66", "Al 6.65 1.98 21.67", "Sc 5.85 6.91 21.69", "Al 0.80 6.91 21.70", "Al 9.23 3.23 22.42", "Al 3.35 8.17 22.45", "Al 8.33 8.18 22.46", "Sc 4.20 3.25 22.48", "Sc 0.79 9.42 23.03", "Al 6.72 4.54 23.05", "Al 1.68 4.52 23.05", "Al 5.76 9.40 23.13", "Al 0.02 0.82 23.83", "Sc -0.76 5.75 23.87", "Al 4.96 0.79 23.88", "Al 4.25 5.80 23.88", "Sc 7.45 2.11 24.28", "Al 1.73 7.08 24.39", "Al 2.39 2.09 24.40", "Al 6.69 7.07 24.42"]}, "run_times": ["search for the boundary's low forms, on the learned potential NEP89 (in LAMMPS) and the learned potential PET-MAD, 2 runs: 528 to 595 s each on 16 vCPUs (AMD EPYC, Intel Xeon).", "r²SCAN relaxation of the bulk, in our DFT code (4 atoms): 14 s on 16 vCPUs (AMD EPYC).", "r²SCAN relaxation of one form of the boundary, with single points of it and of the perfect crystal, in our DFT code, 3 runs (144 atoms): 113 to 172 s each on 32 vCPUs (AMD EPYC).", "r²SCAN single points of the bicrystal and the perfect crystal, in our DFT code, 3 runs (144 atoms): 277 to 424 s each on 32 vCPUs (AMD EPYC).", "search for the weakest cut, on the learned potential PET-MAD (144 atoms): 122 s on 16 vCPUs (AMD EPYC).", "r²SCAN relaxation and single point of the cleaved cell, in our DFT code, 2 runs (144 atoms): 592 to 917 s each on 32 vCPUs (AMD EPYC, Intel Xeon).", "PBEsol relaxation of the bulk, in our DFT code (4 atoms): 10 s on 16 vCPUs (AMD EPYC).", "PBEsol single points of the bicrystal and the perfect crystal, in our DFT code (144 atoms): 154 s on 32 vCPUs (AMD EPYC).", "PBEsol single point of the cleaved cell, in our DFT code (144 atoms): 207 s on 32 vCPUs (AMD EPYC).", "RPBE relaxation of the bulk, in our DFT code (4 atoms): 14 s on 16 vCPUs (AMD EPYC).", "RPBE single points of the bicrystal and the perfect crystal, in our DFT code (144 atoms): 187 s on 32 vCPUs (AMD EPYC).", "RPBE single point of the cleaved cell, in our DFT code (144 atoms): 238 s on 32 vCPUs (AMD EPYC)."]}